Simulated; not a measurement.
{"series": "Selective deposition: Hf(NMe₂)₄ [tetrakis(dimethylamido)hafnium] on a layer of SiMe₃(NHSiMe₃) [hexamethyldisilazane] on each surface", "what_changes": "the surface", "about": "These values are gathered from the members' own records, and the series may have further members that aren't given here. A pair of members is compared in the methods that have both. The methods disagree on it if two put it in opposite orders, each by more than any stated margin, and it's otherwise too close to tell if one is within that margin. Signs are counted likewise. A percentage is null where the mean size is within the margin. Agreement between methods doesn't show that they're right.", "quantities": [{"quantity": "the whole precursor's adsorption energy on the full layer, in eV", "methods_and_checks": ["Plane-wave PAW DFT on slabs in the DFT code. Learned potentials proposed the structures, r²SCAN+rVV10 converged them, and any other method is a single point on those. Energies have no zero-point terms. Each member has the fastest of its searched reactions, by transition-state theory at 250 °C and 10 Pa, so the sort can change along the series. A product can fall back until its by-product leaves, or until a further step uses it up, which is assumed to take a second. An H atom that splits off an arriving molecule on a metal is assumed not to return. The layer is one packing in a small periodic cell, on an ideal slab, and a missing molecule repeats in every cell. A real layer has a range of gaps, and boundaries and dirt, and can spread aside to make room. A co-reactant can also change it, as by hydrolysing a silane's remaining ligands. So these numbers don't say whether a real film grows. No barrier in a layer has been checked against a measurement. Forty cases on layers were searched again, from another seed and with twice the effort. In r²SCAN+rVV10, 76 bound states moved by 0.06 eV on average (5% of the binding), and three were lower by 0.2 to 0.9 eV. 126 reactions' tops moved by 0.15 eV (13% of their mean distance from the gas's level): 12 were lower by 0.2 to 1.3 eV, and 14 higher by 0.2 to 1.0. So the fastest rate at 250 °C moved over a hundredfold on 17 of 75 faces. Both searches share their potentials and their rules for sites, and can miss the same path. These are calculated steps on ideal slabs, and no forecast of whether or where a film grows, even where the methods agree. A rule that we built on such steps called 22 of 50 published cases of selective deposition rightly (44%), where always saying “no selectivity” gets 25."], "members": [{"member": "amorphous HfO₂ with 6.7 OH per nm²", "r²SCAN+rVV10": -0.81, "rev-vdW-DF2": -0.69, "optB88-vdW": -1.07, "HSE06-D3(BJ)": -0.92, "ωB97M-V": -0.92}, {"member": "bare Ru(0001)", "r²SCAN+rVV10": -0.7, "rev-vdW-DF2": -0.53, "optB88-vdW": -0.83}, {"member": "bare W(110)", "r²SCAN+rVV10": -0.67, "rev-vdW-DF2": -0.55, "optB88-vdW": -0.79}], "agreement": {"margin": 0.1, "all methods": {"on_each_member's_sign": {"agree": 3, "disagree": 0}, "on_each_pair's_order": {"agree": 2, "disagree": 0, "too_close_to_tell": 1}}, "rev-vdW-DF2 against r²SCAN+rVV10": {"on_each_member's_sign": {"agree": 3, "disagree": 0}, "on_each_pair's_order": {"agree": 2, "disagree": 0, "too_close_to_tell": 1}, "mean_difference": 0.137, "mean_absolute_difference_as_percent_of_the_mean_size": 18.8, "mean_absolute_difference_in_changes_between_members_as_percent_of_their_mean_size": null}, "optB88-vdW against r²SCAN+rVV10": {"on_each_member's_sign": {"agree": 3, "disagree": 0}, "on_each_pair's_order": {"agree": 2, "disagree": 0, "too_close_to_tell": 1}, "mean_difference": -0.17, "mean_absolute_difference_as_percent_of_the_mean_size": 23.4, "mean_absolute_difference_in_changes_between_members_as_percent_of_their_mean_size": null}}}, {"quantity": "the energy of the fastest reaction's top on the full layer, from the reactants, in eV", "methods_and_checks": ["Plane-wave PAW DFT on slabs in the DFT code. Learned potentials proposed the structures, r²SCAN+rVV10 converged them, and any other method is a single point on those. Energies have no zero-point terms. Each member has the fastest of its searched reactions, by transition-state theory at 250 °C and 10 Pa, so the sort can change along the series. A product can fall back until its by-product leaves, or until a further step uses it up, which is assumed to take a second. An H atom that splits off an arriving molecule on a metal is assumed not to return. The layer is one packing in a small periodic cell, on an ideal slab, and a missing molecule repeats in every cell. A real layer has a range of gaps, and boundaries and dirt, and can spread aside to make room. A co-reactant can also change it, as by hydrolysing a silane's remaining ligands. So these numbers don't say whether a real film grows. No barrier in a layer has been checked against a measurement. Forty cases on layers were searched again, from another seed and with twice the effort. In r²SCAN+rVV10, 76 bound states moved by 0.06 eV on average (5% of the binding), and three were lower by 0.2 to 0.9 eV. 126 reactions' tops moved by 0.15 eV (13% of their mean distance from the gas's level): 12 were lower by 0.2 to 1.3 eV, and 14 higher by 0.2 to 1.0. So the fastest rate at 250 °C moved over a hundredfold on 17 of 75 faces. Both searches share their potentials and their rules for sites, and can miss the same path. These are calculated steps on ideal slabs, and no forecast of whether or where a film grows, even where the methods agree. A rule that we built on such steps called 22 of 50 published cases of selective deposition rightly (44%), where always saying “no selectivity” gets 25."], "members": [{"member": "amorphous HfO₂ with 6.7 OH per nm²", "note": "Hf(NMe₂)₄ → HfC₈H₂₄N₄(H)*, with what it took from the face in brackets. Its product has a HfC₈H₂₅N₄ with no bond to the face or the layer. Whether that would stay wasn't calculated.", "r²SCAN+rVV10": -0.47, "rev-vdW-DF2": -0.27, "optB88-vdW": -0.74, "HSE06-D3(BJ)": -0.5, "ωB97M-V": -0.51}, {"member": "bare W(110)", "note": "[C₆H₁₇NSi₂]H* + Hf(NMe₂)₄ → [C₆H₁₇NSi₂]Hf(NMe₂)₃* + HNMe₂, where the inhibitor's group is in square brackets.", "r²SCAN+rVV10": 0.13, "rev-vdW-DF2": 0.31, "optB88-vdW": -0.03}], "agreement": {"margin": 0.1, "all methods": {"on_each_member's_sign": {"agree": 1, "disagree": 0, "too_close_to_tell": 1}, "on_each_pair's_order": {"agree": 1, "disagree": 0}}, "rev-vdW-DF2 against r²SCAN+rVV10": {"on_each_member's_sign": {"agree": 2, "disagree": 0}, "on_each_pair's_order": {"agree": 1, "disagree": 0}, "mean_difference": 0.19, "mean_absolute_difference_as_percent_of_the_mean_size": 63.3, "mean_absolute_difference_in_changes_between_members_as_percent_of_their_mean_size": 3.3}, "optB88-vdW against r²SCAN+rVV10": {"on_each_member's_sign": {"agree": 1, "disagree": 0, "too_close_to_tell": 1}, "on_each_pair's_order": {"agree": 1, "disagree": 0}, "mean_difference": -0.215, "mean_absolute_difference_as_percent_of_the_mean_size": 71.7, "mean_absolute_difference_in_changes_between_members_as_percent_of_their_mean_size": 18.3}}}]}